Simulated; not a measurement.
{"film": "amorphous In–Zn oxide (In:Zn = 5:1)", "defect": "one added O", "series": "Added O atoms in amorphous In–Zn oxide (In:Zn = 5:1), from site to site", "method": "Plane-wave PAW DFT in our DFT code, at the one k-point (¼, ¼, ¼) and at the film's own fixed lattice. r²SCAN found the structures, with the middle of a smooth cutoff at 330 eV in the searches and then at 540 eV. HSE06, DD-PBE0 and HISS are single points at those structures, at 510 eV. DD-PBE0 has 1/ε∞ = 0.244 of exact exchange, by the film's calculated ε∞, and HISS is a double range-separated hybrid. An even number of electrons was relaxed without spin, and then tested for a lower magnetic state in r²SCAN, but in the hybrids only at a peroxide's saddles with a narrow gap. \"HSE06, relaxed\" is no single point, but has each structure converged again in HSE06. At each charge DFT relaxed starting structures about the site. Where a first round of those gave a form of the wanted sort, with an even number of electrons, a learned potential proposed more. The lowest form of that sort was taken, which needn't be the lowest in the cell. Where hops were searched, it then settled, step by step, into any lower minimum that it reaches with its charge kept, either over less than 0.2 eV or, if that minimum is no hop away, by a way no higher than its lowest hop. The film wasn't annealed about it. At −2 the added O is an oxide ion like the rest, and is taken to be the one that is left over when all O are matched to the perfect film's sites by the least movement. At 0 two O are bonded, as a peroxide. The first starts lay within about 3.5 Å of the chosen O, and were followed wherever they relaxed to. The charge −1, which has one hole within 4.2 Å of the added O, was searched from their forms. A single hole counts as trapped if two atoms have at least 0.45 of its spin in r²SCAN, by Hirshfeld's moments. r²SCAN tends to spread a hole, and to distort the film too little about it. It may find none where a hybrid would, and the hybrids' single points may bind one too weakly. That, or a missed form, would make the correlation energy U too low. So a hole was also relaxed in HSE06 directly, with the metals pushed back from one O near the defect, and the spin set there. It began from r²SCAN's lowest minimum, or from the form with no hole, and r²SCAN's starts may include its result. In \"HSE06, relaxed\", levels and comparisons between sites take the lower of the two forms, unless that hole went over 4.2 Å away. Where it's over 0.1 eV the lower, those comparisons leave out the other methods' values that involve this charge, as a film's means always do. They leave out those values in every method where HSE06's hole didn't stay at the defect, and r²SCAN's lies over 0.2 eV above one that spread or went elsewhere. A hop moves the defect by over 1.5 Å, or changes which anions are bonded to each other. It keeps its charge all the way, and in r²SCAN has a barrier back of at least 0.15 eV. Ways on which the charge leaves for a band weren't aimed at, and don't count. An oxide ion often moves by pushing on the next, so any O within 3 Å of it may make that move. But where the spare's own place moves no more than 1.5 Å, it's called a rearrangement, and isn't ranked among the ion's hops. A peroxide's paths were searched without spin, so a lower one on which its two holes part would be missed. A hop's barrier is r²SCAN's highest saddle over the start, with no zero-point energy or correction for images. Where it has several, those within 0.1 eV of that one were tested too, and some lower ones, as where its prefactor is large. So was every saddle at which a peroxide's bond is over 1.6 Å long, or shared with a third O, as the hybrids raise those. Its rate adds the waiting time over any of them that lengthens the wait by a quarter or more in some method. An untested one may still be the slowest. A rate is along that one way, and counts no time in any minimum but the start. A hop's end may fall further. A single hop may be undone, so these aren't the activation energies of diffusion. Climbing-image nudged elastic bands (NEBs) ran towards the likeliest neighbouring minima. A saddle was sought at each hump, and any that converged was relaxed down both sides, until saddles, or NEBs with no hump, joined the two ends, or a few rounds had run. The lowest hops found are given, with each sort of end in turn. Rates are from harmonic transition-state theory with quantum modes and no thermal expansion, times Skodje and Truhlar's tunnelling factor for a parabolic barrier. A prefactor is one saddle's rate divided by exp(−barrier/kT), so it includes the zero-point energy, which the barrier leaves out. Every method's rate has r²SCAN's prefactor, in which any other mode within 15 cm⁻¹ of zero counts as 15. The modes are the whole cell's, at the lower cutoff. Structures and charges are r²SCAN's. A way that was still unjoined after a few rounds of NEBs was dropped, unless those put it under every joined hop, in which case more were run. In, Ga and Zn count as bonded to O, F or N within 2.65, 2.35 and 2.5 Å, and to Cl within 0.35 more. Two anions are bonded within 2.1 Å, or 2.3 with Cl. A metal's count of O leaves out an added O₂. Its bond to O is broken or made if it passes that length by 0.15 Å on both sides.", "film's_making": "The film is modelled by 7 cubic, periodic and stoichiometric cells of 174 atoms, with no surface and no hydrogen of their own. A learned potential cooled each from a melt, at 30 K/ps from 1,900 to 700 K, at no pressure. Most compositions were cooled more slowly, but those like this one then tend to crystallise. 1 more of this film's cells was dropped for beginning to crystallise. r²SCAN relaxed the cells to zero pressure, though a cube keeps a shear stress of about 1 GPa, and aged them: it put a vacancy (neutral, and +2) or a proton at each O, or a hydride beside each metal atom, relaxed, undid that and relaxed again, and kept any form that was over 0.04 eV lower with no O–O or metal–metal bond. A wider search can still find lower ones. A sputtered or ALD film isn't made so, and its structure may differ.", "known_errors": "At 14 sites of seven such defects in two compositions, r²SCAN's search was repeated with about twice the starts and paths. Two, of F and Cl in an O's place, found lower starts and hadn't ended. Of the others' 14 lowest barriers, eight stayed within 0.05 eV, and six fell, by 3 to 23%, so a lower hop is often missed. Converged again in cells four times as large, in r²SCAN at the lower cutoff, 13 barriers moved by 0.06 eV (root mean square; 4% of their mean), and one of them by about 20%. Another, which moves 26 atoms, didn't converge there. At the same structures, 94 r²SCAN barriers, none of them O₂'s, differed in VASP by 0.05 eV (root mean square; 4% of their mean), and the oxide ion's by 9%. Against the RPA at the same structures, 131 barriers of F, Cl, N₂ and the oxide ion differed by 8% in r²SCAN, 4% in HSE06, 5% in DD-PBE0 and 14% in HISS (root mean squares, over their mean of 1.3 eV). But 31 of a peroxide were on average 5% under the RPA's in r²SCAN, and 28% over it in HSE06, 33% in DD-PBE0 and 55% in HISS. These defects' prefactors weren't tested, and nor was the harmonic approximation.", "lab_check": "We know of no measured barrier or rate that is surely this defect's, so these values are unchecked.", "cell": {"atoms": "In60 Zn12 O102", "side_Å": 13.24, "film's_density_g/cm³": 6.63}, "site": "cell 6, site 100, an O that was chosen at random, apart from its cell's others", "charges": [{"charge": "−2", "start": {"it_is": "an oxide ion", "its_anions": [{"atom": "O", "its_metals_(and_how_many_O_each_has)": "In at 2.13 Å (6 O), In at 2.14 Å (5 O), In at 2.16 Å (7 O), In at 2.19 Å (6 O)", "Bader_charge_e": -1.32}]}, "other_charges'_lowest_forms,_with_electrons_at_the_conduction_edge": {"0": {"away_Å": 2.9, "over_this_start,_with_that_move_but_no_barrier_eV": {"r²SCAN": 0.76, "HSE06": 0.89, "DD-PBE0": 1.45, "HISS": 1.89, "HSE06, relaxed": 0.9}}, "−1": {"away_Å": 0.2, "over_this_start,_with_that_move_but_no_barrier_eV": {"r²SCAN": 0.92, "HSE06": 1.28, "DD-PBE0": 1.57, "HISS": 1.81, "HSE06, relaxed": 1.29}}}, "search": "22 relaxations at neighbouring places, 23 NEBs and 19 saddles, some of which may be the same", "hops": [{"hop": "the spare oxide ion moves on", "the_spare's_place_moves,_whichever_O_takes_it,_by_Å": 9.29, "saddles_on_the_way": 5, "film's_change": {"furthest_move": "O by 2.02 Å", "move_over_0.5_Å": "27 O, 13 In and 1 Zn", "bonds_broken": "21 In–O and 1 Zn–O", "bonds_made": "21 In–O and 2 Zn–O"}, "saddle": {"its_unstable_mode_moves_most": "O", "moving_O's_metals": "In at 2.10 Å (6 O), In at 2.13 Å (6 O), In at 2.33 Å (7 O)", "atoms_within_3.5_Å_of_the_moving_O_xyz": "O 0.00 0.00 0.00; In 0.83 -1.91 0.28; In 1.37 0.95 -1.33; In -1.56 1.60 0.64; O 1.67 -1.21 -1.70; O 0.23 2.70 -0.71; In 1.65 0.87 2.12; O -0.60 1.24 2.47; O -0.79 -1.82 2.09; In -0.39 -1.26 -2.60; O -2.94 -0.13 0.58; O 2.46 1.82 0.29; O -0.27 0.83 -2.98; O 2.34 -1.15 1.70; Zn -2.47 -1.87 1.18; O -2.54 1.97 -1.14", "imaginary_wavenumber_cm⁻¹": 95}, "end": {"it_is": "an oxide ion", "its_anions": [{"atom": "O", "its_metals_(and_how_many_O_each_has)": "In at 2.07 Å (6 O), In at 2.15 Å (5 O), In at 2.20 Å (5 O), In at 2.38 Å (6 O)", "Bader_charge_e": -1.28}]}, "end_over_the_start_eV": {"r²SCAN": 0.91, "HSE06": 0.9, "DD-PBE0": 0.9, "HISS": 1.05, "HSE06, relaxed": 0.84}, "barrier_eV": {"r²SCAN": 1.13, "HSE06": 1.15, "DD-PBE0": 1.15, "HISS": 1.33, "HSE06, relaxed": 1.13}, "barrier's_range_across_methods": {"eV": 0.2, "percent_of_their_mean": 17}, "zero-point_change_eV": -0.04, "other_saddles_that_slow_it": [{"over_r²SCAN's_highest_eV": {"r²SCAN": -0.01, "HSE06": -0.01, "DD-PBE0": -0.01, "HISS": 0.02}, "imaginary_wavenumber_cm⁻¹": 105, "zero-point_change_eV": -0.05, "prefactor_THz": {"100 °C": 5500.0, "250 °C": 5400.0, "400 °C": 5300.0}}], "rates": {"100 °C": {"prefactor_THz": 6100.0, "log10_of_the_rate_per_second": {"r²SCAN": 0.4, "HSE06": 0.0, "DD-PBE0": 0.0, "HISS": -2.6, "HSE06, relaxed": 0.3}, "range_in_decades": 3.0}, "250 °C": {"prefactor_THz": 6200.0, "log10_of_the_rate_per_second": {"r²SCAN": 4.7, "HSE06": 4.4, "DD-PBE0": 4.4, "HISS": 2.5, "HSE06, relaxed": 4.6}, "range_in_decades": 2.1}, "400 °C": {"prefactor_THz": 6300.0, "log10_of_the_rate_per_second": {"r²SCAN": 7.1, "HSE06": 6.9, "DD-PBE0": 6.9, "HISS": 5.4, "HSE06, relaxed": 7.1}, "range_in_decades": 1.7}}, "notes": ["Its prefactor is unusually large, as the modes are much softer at the saddle. The harmonic rate may be too high.", "Its rates count the other saddle given too, while the barrier and the prefactor beside them are those of r²SCAN's highest alone. A height over it is from single points at both saddles, as the search left them, with spin tested only at a narrow gap. Relaxed HSE06 takes HSE06's.", "Much of the cell rearranges on the way, so its barrier and prefactor may depend strongly on the cell's size."]}, {"hop": "the spare oxide ion moves on", "the_spare's_place_moves,_whichever_O_takes_it,_by_Å": 1.88, "saddles_on_the_way": 1, "film's_change": {"furthest_move": "O by 1.88 Å", "move_over_0.5_Å": "7 O and 3 In", "bonds_broken": "10 In–O", "bonds_made": "6 In–O and 1 Zn–O"}, "saddle": {"its_unstable_mode_moves_most": "O", "moving_O's_metals": "In at 2.03 Å (5 O), In at 2.13 Å (6 O), In at 2.18 Å (6 O)", "atoms_within_3.5_Å_of_the_moving_O_xyz": "O 0.00 0.00 0.00; In 1.94 0.25 0.55; In 0.11 -1.48 -1.53; In -2.01 0.84 -0.19; O -2.03 -1.07 -1.28; O 2.29 -1.18 -1.08; O -1.41 2.03 1.53; O 0.65 0.15 -2.89; In 0.44 2.24 -2.12; In -2.16 -2.19 0.69; O -1.47 2.59 -1.22; O -2.91 -0.38 1.39; O 1.83 1.71 2.16; O -0.45 -3.28 -0.09", "imaginary_wavenumber_cm⁻¹": 27}, "end": {"it_is": "an oxide ion", "its_anions": [{"atom": "O", "its_metals_(and_how_many_O_each_has)": "In at 2.02 Å (6 O), In at 2.03 Å (6 O), In at 2.13 Å (6 O)", "Bader_charge_e": -1.33}]}, "end_over_the_start_eV": {"r²SCAN": 0.96, "HSE06": 0.9, "DD-PBE0": 0.91, "HISS": 0.91, "HSE06, relaxed": 0.89}, "barrier_eV": {"r²SCAN": 1.17, "HSE06": 1.21, "DD-PBE0": 1.21, "HISS": 1.31}, "barrier's_range_across_methods": {"eV": 0.14, "percent_of_their_mean": 11}, "zero-point_change_eV": -0.03, "rates": {"100 °C": {"prefactor_THz": 64.0, "log10_of_the_rate_per_second": {"r²SCAN": -2.0, "HSE06": -2.6, "DD-PBE0": -2.5, "HISS": -3.9}, "range_in_decades": 1.9}, "250 °C": {"prefactor_THz": 63.0, "log10_of_the_rate_per_second": {"r²SCAN": 2.5, "HSE06": 2.1, "DD-PBE0": 2.1, "HISS": 1.2}, "range_in_decades": 1.3}, "400 °C": {"prefactor_THz": 63.0, "log10_of_the_rate_per_second": {"r²SCAN": 5.0, "HSE06": 4.7, "DD-PBE0": 4.7, "HISS": 4.0}, "range_in_decades": 1.0}}, "notes": ["At the saddle, a run in relaxed HSE06 failed."]}], "barriers_of_the_other_hops_that_were_found,_in_r²SCAN_at_the_lower_cutoff_eV": [1.23, 1.51, 1.53], "notes": ["r²SCAN's search also met a minimum 0.22 eV under the start, with the defect 7.1 Å away and 25 of the atoms moved by over 0.5 Å. That may be a gain of the film's own.", "In r²SCAN, HSE06 and relaxed HSE06, another charge's lowest form lies under the top of every hop that was found, so it may sooner change its charge. Doing so in place may take more."]}, {"charge": "0", "start": {"it_is": "a peroxide ion", "bonds": ["O–O at 1.454 Å"], "its_anions": [{"atom": "O", "its_metals_(and_how_many_O_each_has)": "In at 2.11 Å (6 O), In at 2.17 Å (6 O)", "Bader_charge_e": -0.72}, {"atom": "O", "its_metals_(and_how_many_O_each_has)": "In at 2.12 Å (5 O), In at 2.16 Å (6 O)", "Bader_charge_e": -0.68}]}, "other_charges'_lowest_forms,_with_electrons_at_the_conduction_edge": {"−1": {"away_Å": 3.1, "over_this_start,_with_that_move_but_no_barrier_eV": {"r²SCAN": 0.16, "HSE06": 0.4, "DD-PBE0": 0.12, "HISS": -0.08, "HSE06, relaxed": 0.39}}, "−2": {"away_Å": 2.9, "over_this_start,_with_that_move_but_no_barrier_eV": {"r²SCAN": -0.76, "HSE06": -0.89, "DD-PBE0": -1.45, "HISS": -1.89, "HSE06, relaxed": -0.9}}}, "search": "36 relaxations at neighbouring places, 21 NEBs and 21 saddles, some of which may be the same", "hops": [{"hop": "the O–O bond passes to another pair of O", "saddles_on_the_way": 1, "film's_change": {"furthest_move": "O by 1.54 Å", "move_over_0.5_Å": "2 O", "bonds_made": "1 In–O"}, "saddle": {"its_unstable_mode_moves_most": "O", "bonds": ["O–O at 1.934 Å", "O–O at 1.905 Å"], "its_anions": [{"atom": "O", "its_metals_(and_how_many_O_each_has)": "Zn at 1.92 Å (4 O), In at 2.15 Å (6 O), In at 2.32 Å (6 O)", "Bader_charge_e": -1.03}, {"atom": "O", "its_metals_(and_how_many_O_each_has)": "In at 2.18 Å (6 O), In at 2.23 Å (6 O), In at 2.30 Å (7 O)", "Bader_charge_e": -1.02}, {"atom": "O", "its_metals_(and_how_many_O_each_has)": "In at 2.12 Å (5 O), In at 2.43 Å (7 O)", "Bader_charge_e": -0.65}], "moving_O's_metals": "In at 2.12 Å (5 O), In at 2.43 Å (7 O)", "atoms_within_3.5_Å_of_the_moving_O_xyz": "O 0.00 0.00 0.00; O -0.46 -1.41 1.20; O -0.03 1.58 -1.11; In 2.03 -0.58 0.15; In -1.42 -1.78 -0.86; In -1.20 0.13 2.54; O -2.16 1.47 1.17; Zn -0.11 0.74 -2.83; O -0.20 -1.21 -2.74; O -2.76 -0.21 -1.33; O 2.74 1.42 0.25; In -2.34 1.82 -1.00; Zn -0.79 2.94 1.10; O 2.52 -0.06 -2.07; O 2.25 -1.50 2.02; O 0.29 1.77 2.99", "imaginary_wavenumber_cm⁻¹": 313}, "end": {"it_is": "a peroxide ion", "bonds": ["O–O at 1.489 Å"], "its_anions": [{"atom": "O", "its_metals_(and_how_many_O_each_has)": "Zn at 1.95 Å (4 O), In at 2.20 Å (6 O), In at 2.42 Å (6 O)", "Bader_charge_e": -0.76}, {"atom": "O", "its_metals_(and_how_many_O_each_has)": "In at 2.16 Å (6 O)", "Bader_charge_e": -0.67}]}, "end_over_the_start_eV": {"r²SCAN": 0.47, "HSE06": 0.67, "DD-PBE0": 0.66, "HISS": 0.86, "HSE06, relaxed": 0.68}, "barrier_eV": {"r²SCAN": 1.01, "HSE06": 1.56, "DD-PBE0": 1.55, "HISS": 2.06, "HSE06, relaxed": 1.56}, "barrier's_range_across_methods": {"eV": 1.05, "percent_of_their_mean": 68}, "zero-point_change_eV": -0.08, "rates": {"100 °C": {"prefactor_THz": 56.0, "log10_of_the_rate_per_second": {"r²SCAN": 0.1, "HSE06": -7.3, "DD-PBE0": -7.2, "HISS": -14.1, "HSE06, relaxed": -7.4}, "range_in_decades": 14.2}, "250 °C": {"prefactor_THz": 38.0, "log10_of_the_rate_per_second": {"r²SCAN": 3.9, "HSE06": -1.4, "DD-PBE0": -1.4, "HISS": -6.3, "HSE06, relaxed": -1.5}, "range_in_decades": 10.1}, "400 °C": {"prefactor_THz": 33.0, "log10_of_the_rate_per_second": {"r²SCAN": 5.9, "HSE06": 1.8, "DD-PBE0": 1.9, "HISS": -1.9, "HSE06, relaxed": 1.8}, "range_in_decades": 7.9}}}], "barriers_of_the_other_hops_that_were_found,_in_r²SCAN_at_the_lower_cutoff_eV": [1.09, 1.35, 1.42, 1.53, 1.64, 1.94, 2.07], "notes": ["r²SCAN's search also met a minimum 0.15 eV under the start, with the defect 2.4 Å away and 6 of the atoms moved by over 0.5 Å.", "In r²SCAN, HSE06, DD-PBE0, HISS and relaxed HSE06, another charge's lowest form lies under the top of every hop that was found, so it may sooner change its charge in a film that has free electrons. Doing so in place may take more."]}], "note_on_the_runs": "A run of rough relaxations has up to four, with the time of all and the steps of the longest.", "run_times": ["rough r²SCAN relaxations of a search, in our DFT code, 15 runs (175 atoms): 226 to 1,382 s each on 4 vCPUs (AMD EPYC, Intel Xeon).", "rough r²SCAN bands, with their saddles and descents, in our DFT code, 44 runs (175 atoms): 307 to 4,497 s each on 4 vCPUs (AMD EPYC, AMD EPYC 9755, Intel Xeon).", "r²SCAN saddle search and single point, in our DFT code, 3 runs (175 atoms): 203 to 634 s each on 8 vCPUs (AMD EPYC).", "single points in HSE06, DD-PBE0, HISS, with the search for lower states, in our DFT code, 6 runs (175 atoms): 39 to 60 s each on one H100.", "HSE06 saddle search and single point, in our DFT code, 2 runs (175 atoms): 31 to 32 s each on one H100.", "r²SCAN relaxation and single point, in our DFT code, 3 runs (175 atoms): 214 to 269 s each on 8 vCPUs (AMD EPYC, AMD EPYC 9755, Intel Xeon).", "HSE06 relaxation and single point, in our DFT code, 3 runs (175 atoms): 23 to 26 s each on one H100.", "the whole cell's rough r²SCAN force constants, by finite differences, in our DFT code, 6 runs (175 atoms): 173 to 220 s each on one H100.", "single points in r²SCAN, HSE06, DD-PBE0, HISS, with the search for lower states, in our DFT code, 2 runs (175 atoms): 41 s each on one H100."]}